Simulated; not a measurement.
{"material": "I-42d SiO₂(110) on Pnma Sn₂S₃(001)", "family": "junctions of semiconductors and insulators", "design": {"substrate": "Sn2S3", "film": "SiO2 I-42d", "fit": 1}, "method": "One abrupt interface between two stoichiometric slabs in vacuum, at 0 K, with the film strained to the substrate. Indices are on the axes of each space group's standard setting. Each crystal was relaxed beforehand in r²SCAN+rVV10 in VASP. The learned potential PET-MAD ranked its faces and endings, and with D3 chose the arrangement, and but for magnetic metals and some other magnets set the film's thinning and inner displacements and each slab's far face, which DFT holds as they are. r²SCAN+rVV10 in our DFT code (PAW, 480 eV, dipole correction) relaxed up to 6 Å on each side of the interface, and the same atoms of each slab alone, for up to three pairs of endings. The values are those of the pair with the highest work of separation less the cost of its two cuts, which is the potential's less what the bare slabs gain in DFT. That pair's bare film is then compared, by its shape, with a table, made once beforehand, of the substrates that this library's calculations relaxed for the same cut of its face. Here the most like of them lies clearly above the lowest in a cell that tiles this one, of those with no more paired anions. So the film is also started from that lowest slab, strained to fit, and relaxed and run in the same way as the search's. It ends 0.85 J/m² lower, so the work of separation, the film's bare levels and the dipole are that film's. The field that carries the film's band edges to the interface in the joined cell is still fitted with the search's own film. Band edges are those of the unstrained bulk crystals in HSE06, plus any spin–orbit shift, lined up by the atoms' potentials in each slab's middle, and followed to the interface along any field there. The spin–orbit shifts of Sn₂S₃ are from r²SCAN in VASP.", "check_against_measurements": {"summary": "The valence offsets were compared with published measurements on 103 pairs, whatever face was measured, and the conduction offsets on 40, many of them derived from measured gaps. They were 0.91 and 0.93 eV off (root mean square). Half of the valence offsets were within 0.38 eV, but 19 missed by over 1 eV, and the worst by 3.9 eV. Sorted afterwards, those with a face that is said to be made neutral by a partly filled plane, or with a warning of a field, did no better than predicting no change, and those with a gap of over 6 eV were about 1.2 eV off. The work and the dipole are unchecked. About a fifth of the library was added after this comparison: most of its magnets, ordered alloys and semimetals, every crystal of over 24 atoms, and those with Pr, Nd or a noble gas.", "properties": {"valence offset": {"bar": "missed, with a mean error in a change of 0.92 eV, against a bar of 0.35 and 1.76 for predicting no change", "least_change_taken_as_resolved": "0.95 eV"}, "conduction offset": {"bar": "missed, with a mean error in a change of 0.70 eV, against a bar of 0.35 and 1.42 for predicting no change", "least_change_taken_as_resolved": "0.95 eV"}}}, "known_limit": "Our DFT code often warns that a k-mesh, which is shifted off Γ, lacks the crystal's symmetry. For 107 bulk crystals with that warning, the HSE06 gaps were within 0.1 eV of VASP's. Its effect on the slabs is untested.", "warnings": ["Nothing tests how far the two crystals would react in time, or whether this interface could be grown. Other faces, endings or oxygen contents can give very different values."], "caution": "Some of these results are doubtful; see the notes after them.", "substrate": {"formula": "Sn2S3", "space_group": "Pnma", "lattice_lengths_A": [8.954, 3.755, 14.103], "face": "(001)", "cells_in_the_ending": 1, "outer_planes_before_relaxing": "S, Sn at 0.6 Å, S at 1.5 Å, Sn at 2.3 Å", "on_the_relaxed_bare_face": "each element's outermost atom lies at a depth of 0.0 Å for S and 0.7 Å for Sn", "hse06_gap_eV": 1.21, "r2scan_rvv10_gap_without_spin_orbit_coupling_eV": 0.81, "spin_orbit_coupling_included": true, "bare_ionisation_energy_eV": 5.6, "bare_electron_affinity_eV": 4.39}, "film": {"formula": "SiO2", "space_group": "I-42d", "lattice_lengths_A": [4.886, 4.886, 7.298], "face": "(110)", "cells_in_the_ending": 1, "outer_planes_before_relaxing": "O, Si at 0.5 Å, O at 1.0 Å, O at 1.7 Å", "on_the_relaxed_bare_face": "each element's outermost atom lies at a depth of 0.0 Å for O and 1.2 Å for Si", "note": "The lattice lengths are the unstrained crystal's, and the bare levels the strained film's.", "hse06_gap_eV": 7.83, "r2scan_rvv10_gap_without_spin_orbit_coupling_eV": 6.53, "spin_orbit_coupling_included": false, "bare_ionisation_energy_eV": 9.74, "bare_electron_affinity_eV": 1.92}, "fit": "4 cells of SiO₂(110) on 3 of Sn₂S₃(001), with [1-11] along [1-10], in 100.9 Å² and 252 atoms; the film is strained by +3.5% and −3.4% in the plane and −0.5% along its normal", "values": {"valence_offset_eV": null, "conduction_offset_eV": null, "work_of_separation_J_per_m2": null, "shortest_distance_across_A": null, "interface_dipole_eV": null, "alignment": null}, "standard_errors": {}, "definitions": {"valence_offset_eV": "The film's valence edge less the substrate's.", "conduction_offset_eV": "The film's conduction edge less the substrate's.", "work_of_separation_J_per_m2": "The energy to part the interface into two relaxed slabs, with the film still strained.", "shortest_distance_across_A": "The shortest distance between an atom of the substrate and one of the film.", "interface_dipole_eV": "How far joining raises the film's levels against the substrate's, from where a common vacuum level puts them."}, "search": ["Sn₂S₃ ends, before relaxing and in one cell of its face, in S, Sn at 0.6 Å, S at 1.5 Å, Sn at 2.3 Å", "SiO₂ ends, before relaxing and in one cell of its face, in O, Si at 0.5 Å, O at 1.0 Å, O at 1.7 Å"], "other_endings": [], "bonding": null, "structure": {"cell_A": [[3.755, 8.954, 0.0], [-11.266, 0.0, 0.0], [0.0, 0.0, 60.48]], "symbols": "S Sn S Sn S S Sn S Sn S S Sn S Sn S S Sn S Sn S S Sn S Sn S S Sn S Sn S S Sn S Sn S S Sn S Sn S S Sn S Sn S S Sn S Sn S S Sn S Sn S S Sn S Sn S S Sn S Sn S S Sn S Sn S S Sn S Sn S S Sn S Sn S S Sn S Sn S S Sn S Sn S S Sn S Sn S S Sn S Sn S S Sn S Sn S S Sn S Sn S S Sn S Sn S S Sn S Sn S O Si O O Si O O Si O O Si O O Si O O Si O O Si O O Si O O Si O O Si O O Si O O Si O O Si O O Si O O Si O O Si O O Si O O Si O O Si O O Si O O Si O O Si O O Si O O Si O O Si O O Si O O Si O O Si O O Si O O Si O O Si O O Si O O Si O O Si O O Si O O Si O O Si O O Si O O Si O O Si O O Si O O Si O O Si O O Si O", "substrate_atoms": 120, "positions_from_the_learned_potential_A": [[-4.7, 7.04, 6.6], [-6.57, 8.74, 7.32], [-6.58, 4.22, 8.07], [-4.7, 5.85, 8.81], [-4.7, 1.44, 9.59], [-6.57, 7.45, 9.61], [-6.57, 3.03, 10.34], [-4.69, 4.66, 11.1], [-4.69, 0.17, 11.98], [-6.57, 1.92, 12.6], [-6.57, 6.39, 13.67], [-4.69, 4.65, 14.29], [-4.69, 0.18, 15.16], [-6.57, 7.49, 15.93], [-6.57, 3.02, 16.6], [-4.69, 5.93, 16.71], [-4.69, 1.46, 17.39], [-6.57, 8.78, 18.16], [-6.57, 4.31, 19.03], [-4.69, 2.56, 19.65], [-4.69, 7.04, 20.72], [-6.57, 8.78, 21.34], [-6.57, 4.3, 22.21], [-4.69, 5.94, 22.98], [-4.69, 1.45, 23.66], [-6.57, 7.5, 23.76], [-6.57, 3.01, 24.44], [-4.69, 4.65, 25.21], [-4.69, 0.17, 26.08], [-6.57, 1.92, 26.7], [-6.57, 6.39, 27.77], [-4.69, 4.65, 28.39], [-4.76, 0.22, 29.31], [-6.61, 7.49, 30.03], [-6.64, 3.04, 30.95], [-4.71, 5.93, 30.77], [-4.69, 1.36, 31.69], [-6.51, 8.79, 32.26], [-6.42, 4.5, 33.17], [-4.76, 2.61, 33.87], [-0.94, 7.04, 6.6], [-2.82, 8.74, 7.32], [-2.82, 4.22, 8.07], [-0.94, 5.85, 8.81], [-0.94, 1.44, 9.59], [-2.82, 7.45, 9.61], [-2.82, 3.03, 10.34], [-0.94, 4.66, 11.1], [-0.94, 0.17, 11.98], [-2.82, 1.92, 12.6], [-2.82, 6.39, 13.67], [-0.94, 4.65, 14.29], [-0.94, 0.18, 15.16], [-2.82, 7.49, 15.93], [-2.82, 3.02, 16.6], [-0.94, 5.93, 16.71], [-0.94, 1.46, 17.39], [-2.82, 8.78, 18.16], [-2.82, 4.31, 19.03], [-0.94, 2.56, 19.65], [-0.94, 7.04, 20.72], [-2.82, 8.78, 21.34], [-2.82, 4.3, 22.21], [-0.94, 5.94, 22.98], [-0.94, 1.45, 23.66], [-2.82, 7.5, 23.76], [-2.82, 3.01, 24.44], [-0.94, 4.65, 25.21], [-0.94, 0.17, 26.08], [-2.82, 1.92, 26.7], [-2.82, 6.39, 27.77], [-0.94, 4.65, 28.39], [-0.92, 0.21, 29.23], [-2.8, 7.49, 30.05], [-2.9, 2.98, 30.8], [-0.96, 5.91, 30.8], [-0.93, 1.45, 31.49], [-2.93, 8.76, 32.3], [-2.79, 4.24, 33.2], [-0.82, 2.67, 33.62], [2.81, 7.04, 6.6], [0.94, 8.74, 7.32], [0.93, 4.22, 8.07], [-8.45, 5.85, 8.81], [-8.45, 1.44, 9.59], [0.94, 7.45, 9.61], [0.94, 3.03, 10.34], [-8.45, 4.66, 11.1], [-8.45, 0.17, 11.98], [-10.33, 1.92, 12.6], [0.94, 6.39, 13.67], [-8.45, 4.65, 14.29], [-8.45, 0.18, 15.16], [0.94, 7.49, 15.93], [0.94, 3.02, 16.6], [-8.45, 5.93, 16.71], [-8.45, 1.46, 17.39], [0.94, 8.78, 18.16], [0.94, 4.31, 19.03], [-8.45, 2.56, 19.65], [2.82, 7.04, 20.72], [0.94, 8.78, 21.34], [0.94, 4.3, 22.21], [-8.45, 5.94, 22.98], [-8.45, 1.45, 23.66], [0.94, 7.5, 23.76], [0.94, 3.01, 24.44], [-8.45, 4.65, 25.21], [-8.45, 0.17, 26.08], [-10.33, 1.92, 26.7], [0.94, 6.39, 27.77], [-8.45, 4.65, 28.39], [-8.43, 0.1, 29.14], [0.93, 7.56, 30.02], [0.99, 2.97, 30.63], [-8.44, 5.95, 30.78], [-8.49, 1.37, 31.24], [0.97, 8.66, 32.25], [0.69, 4.76, 33.13], [-8.48, 3.3, 34.39], [-5.51, 1.76, 53.88], [-6.15, 0.67, 53.04], [-7.68, 0.59, 52.58], [-1.63, 8.41, 52.31], [-0.22, 8.12, 51.59], [-7.95, 2.78, 51.15], [-8.93, 0.56, 50.24], [-3.13, 1.44, 49.81], [-4.63, 1.78, 49.28], [-6.96, 2.91, 48.69], [-5.48, 2.55, 48.15], [-2.8, 8.35, 47.71], [-5.63, 1.64, 46.82], [-6.42, 0.31, 46.38], [-7.91, 0.67, 45.85], [-1.8, 8.51, 45.25], [-0.32, 8.14, 44.71], [-7.97, 2.75, 44.27], [-8.92, 0.52, 43.39], [-3.14, 1.43, 42.95], [-4.62, 1.79, 42.41], [-6.96, 2.91, 41.81], [-5.48, 2.55, 41.28], [-2.89, 8.39, 40.77], [-5.54, 1.61, 39.96], [-6.3, 0.3, 39.46], [-7.67, 0.84, 38.73], [-1.71, 8.45, 38.36], [-0.2, 8.12, 37.85], [-8.24, 3.14, 37.42], [-9.2, 0.76, 36.51], [-2.31, 1.05, 36.2], [-2.72, 0.59, 34.79], [1.06, 3.99, 53.88], [0.42, 2.91, 53.04], [-1.11, 2.83, 52.58], [-10.08, 1.7, 52.31], [-8.67, 1.4, 51.59], [-1.38, 5.01, 51.15], [-2.36, 2.79, 50.24], [-7.83, 3.68, 49.81], [-9.32, 4.01, 49.28], [-0.39, 5.15, 48.69], [1.09, 4.79, 48.15], [0.01, 1.64, 47.71], [0.94, 3.88, 46.82], [0.15, 2.55, 46.38], [-1.33, 2.91, 45.85], [-10.25, 1.79, 45.25], [-8.77, 1.43, 44.71], [-1.4, 4.99, 44.27], [-2.34, 2.76, 43.39], [-7.83, 3.67, 42.95], [-9.31, 4.03, 42.41], [-0.39, 5.15, 41.81], [1.09, 4.79, 41.28], [0.01, 1.66, 40.89], [0.99, 3.85, 39.93], [0.15, 2.53, 39.56], [-1.26, 2.82, 38.88], [-10.22, 1.52, 38.48], [-8.63, 1.64, 37.76], [-1.26, 4.92, 37.32], [-2.3, 2.68, 36.46], [-8.54, 4.27, 36.26], [1.27, 4.89, 36.54], [-3.64, 6.23, 53.88], [-4.27, 5.15, 53.04], [-5.81, 5.07, 52.58], [-3.51, 3.94, 52.31], [-2.09, 3.64, 51.59], [-6.07, 7.25, 51.15], [-7.06, 5.03, 50.24], [-1.26, 5.92, 49.81], [-2.75, 6.25, 49.28], [-5.09, 7.39, 48.69], [-3.61, 7.03, 48.15], [-4.68, 3.87, 47.71], [-3.75, 6.12, 46.82], [-4.55, 4.79, 46.38], [-6.03, 5.15, 45.85], [-3.68, 4.03, 45.25], [-2.2, 3.67, 44.71], [-6.09, 7.23, 44.27], [-7.04, 5.0, 43.39], [-1.26, 5.91, 42.95], [-2.74, 6.27, 42.41], [-5.09, 7.39, 41.81], [-3.61, 7.03, 41.28], [-4.81, 3.92, 40.72], [-3.72, 6.12, 39.95], [-4.49, 4.81, 39.41], [-5.84, 5.3, 38.64], [-3.54, 4.04, 38.37], [-2.11, 3.62, 37.74], [-6.56, 7.67, 37.62], [-7.34, 5.37, 36.44], [-0.21, 5.56, 36.25], [-0.6, 5.33, 34.72], [2.94, 8.47, 53.88], [2.3, 7.38, 53.04], [0.77, 7.3, 52.58], [-8.21, 6.17, 52.31], [-6.79, 5.88, 51.59], [-3.25, 0.54, 51.15], [-0.49, 7.27, 50.24], [-5.95, 8.16, 49.81], [-7.44, 8.49, 49.28], [-2.27, 0.67, 48.69], [-0.79, 0.31, 48.15], [1.89, 6.11, 47.71], [2.82, 8.36, 46.82], [2.03, 7.03, 46.38], [0.54, 7.39, 45.85], [-8.37, 6.27, 45.25], [-6.89, 5.91, 44.71], [-3.27, 0.52, 44.27], [-0.47, 7.24, 43.39], [-5.95, 8.14, 42.95], [-7.44, 8.5, 42.41], [-2.27, 0.67, 41.81], [-0.79, 0.31, 41.28], [1.86, 6.16, 40.98], [2.85, 8.38, 39.93], [2.01, 7.02, 39.63], [0.55, 7.36, 39.08], [-8.37, 6.13, 38.64], [-6.97, 6.11, 37.85], [-3.17, 0.52, 37.5], [-0.19, 7.13, 36.59], [-10.59, 0.24, 37.19], [-0.73, 0.57, 36.62]], "relaxed_positions_A": [[-4.7, 7.04, 6.6], [-6.57, 8.74, 7.32], [-6.58, 4.22, 8.07], [-4.7, 5.85, 8.81], [-4.7, 1.44, 9.59], [-6.57, 7.45, 9.61], [-6.57, 3.03, 10.34], [-4.69, 4.66, 11.1], [-4.69, 0.17, 11.98], [-6.57, 1.92, 12.6], [-6.57, 6.39, 13.67], [-4.69, 4.65, 14.29], [-4.69, 0.18, 15.16], [-6.57, 7.49, 15.93], [-6.57, 3.02, 16.6], [-4.69, 5.93, 16.71], [-4.69, 1.46, 17.39], [-6.57, 8.78, 18.16], [-6.57, 4.31, 19.03], [-4.69, 2.56, 19.65], [-4.69, 7.04, 20.72], [-6.57, 8.78, 21.34], [-6.57, 4.3, 22.21], [-4.69, 5.94, 22.98], [-4.69, 1.45, 23.66], [-6.57, 7.5, 23.76], [-6.57, 3.01, 24.44], [-4.69, 4.65, 25.21], [-4.69, 0.17, 26.08], [-6.57, 1.92, 26.7], [-6.57, 6.39, 27.77], [-4.69, 4.65, 28.39], [-4.75, 0.22, 29.32], [-6.61, 7.48, 30.02], [-6.64, 3.02, 30.95], [-4.71, 5.92, 30.79], [-4.69, 1.35, 31.7], [-6.52, 8.77, 32.27], [-6.41, 4.51, 33.12], [-4.77, 2.62, 33.87], [-0.94, 7.04, 6.6], [-2.82, 8.74, 7.32], [-2.82, 4.22, 8.07], [-0.94, 5.85, 8.81], [-0.94, 1.44, 9.59], [-2.82, 7.45, 9.61], [-2.82, 3.03, 10.34], [-0.94, 4.66, 11.1], [-0.94, 0.17, 11.98], [-2.82, 1.92, 12.6], [-2.82, 6.39, 13.67], [-0.94, 4.65, 14.29], [-0.94, 0.18, 15.16], [-2.82, 7.49, 15.93], [-2.82, 3.02, 16.6], [-0.94, 5.93, 16.71], [-0.94, 1.46, 17.39], [-2.82, 8.78, 18.16], [-2.82, 4.31, 19.03], [-0.94, 2.56, 19.65], [-0.94, 7.04, 20.72], [-2.82, 8.78, 21.34], [-2.82, 4.3, 22.21], [-0.94, 5.94, 22.98], [-0.94, 1.45, 23.66], [-2.82, 7.5, 23.76], [-2.82, 3.01, 24.44], [-0.94, 4.65, 25.21], [-0.94, 0.17, 26.08], [-2.82, 1.92, 26.7], [-2.82, 6.39, 27.77], [-0.94, 4.65, 28.39], [-0.92, 0.2, 29.24], [-2.8, 7.48, 30.05], [-2.89, 2.96, 30.8], [-0.95, 5.91, 30.82], [-0.93, 1.44, 31.52], [-2.93, 8.75, 32.31], [-2.82, 4.26, 33.16], [-0.83, 2.69, 33.64], [2.81, 7.04, 6.6], [0.94, 8.74, 7.32], [0.93, 4.22, 8.07], [-8.45, 5.85, 8.81], [-8.45, 1.44, 9.59], [0.94, 7.45, 9.61], [0.94, 3.03, 10.34], [-8.45, 4.66, 11.1], [-8.45, 0.17, 11.98], [-10.33, 1.92, 12.6], [0.94, 6.39, 13.67], [-8.45, 4.65, 14.29], [-8.45, 0.18, 15.16], [0.94, 7.49, 15.93], [0.94, 3.02, 16.6], [-8.45, 5.93, 16.71], [-8.45, 1.46, 17.39], [0.94, 8.78, 18.16], [0.94, 4.31, 19.03], [-8.45, 2.56, 19.65], [2.82, 7.04, 20.72], [0.94, 8.78, 21.34], [0.94, 4.3, 22.21], [-8.45, 5.94, 22.98], [-8.45, 1.45, 23.66], [0.94, 7.5, 23.76], [0.94, 3.01, 24.44], [-8.45, 4.65, 25.21], [-8.45, 0.17, 26.08], [-10.33, 1.92, 26.7], [0.94, 6.39, 27.77], [-8.45, 4.65, 28.39], [-8.42, 0.11, 29.15], [0.94, 7.55, 30.02], [0.99, 2.94, 30.66], [-8.44, 5.94, 30.79], [-8.5, 1.35, 31.26], [0.97, 8.66, 32.28], [0.67, 4.8, 33.12], [-8.47, 3.3, 34.41], [-5.51, 1.78, 53.88], [-6.15, 0.69, 53.04], [-7.68, 0.61, 52.58], [-1.63, 8.43, 52.31], [-0.22, 8.14, 51.59], [-7.95, 2.8, 51.15], [-8.93, 0.58, 50.24], [-3.13, 1.46, 49.82], [-4.62, 1.8, 49.28], [-6.96, 2.93, 48.69], [-5.48, 2.57, 48.15], [-2.8, 8.37, 47.71], [-5.63, 1.66, 46.82], [-6.42, 0.33, 46.39], [-7.9, 0.69, 45.85], [-1.8, 8.53, 45.25], [-0.32, 8.17, 44.72], [-7.97, 2.78, 44.27], [-8.91, 0.54, 43.39], [-3.14, 1.45, 42.95], [-4.62, 1.81, 42.41], [-6.96, 2.93, 41.82], [-5.48, 2.57, 41.28], [-2.89, 8.42, 40.8], [-5.54, 1.63, 39.97], [-6.31, 0.32, 39.46], [-7.67, 0.84, 38.74], [-1.7, 8.45, 38.39], [-0.19, 8.12, 37.89], [-8.23, 3.14, 37.45], [-9.2, 0.76, 36.53], [-2.32, 1.03, 36.23], [-2.75, 0.49, 34.86], [1.06, 4.02, 53.88], [0.42, 2.93, 53.04], [-1.11, 2.85, 52.58], [-10.08, 1.72, 52.31], [-8.66, 1.42, 51.59], [-1.38, 5.04, 51.15], [-2.36, 2.81, 50.24], [-7.83, 3.7, 49.82], [-9.32, 4.04, 49.28], [-0.39, 5.17, 48.69], [1.09, 4.81, 48.15], [0.01, 1.66, 47.71], [0.94, 3.9, 46.82], [0.15, 2.57, 46.39], [-1.33, 2.93, 45.85], [-10.25, 1.81, 45.25], [-8.77, 1.45, 44.72], [-1.39, 5.01, 44.27], [-2.34, 2.78, 43.39], [-7.83, 3.69, 42.95], [-9.31, 4.05, 42.41], [-0.39, 5.17, 41.82], [1.09, 4.81, 41.28], [0.01, 1.68, 40.91], [0.99, 3.87, 39.94], [0.16, 2.54, 39.56], [-1.25, 2.82, 38.9], [-10.21, 1.54, 38.5], [-8.63, 1.65, 37.77], [-1.26, 4.91, 37.33], [-2.32, 2.66, 36.49], [-8.54, 4.27, 36.26], [1.27, 4.89, 36.61], [-3.63, 6.25, 53.88], [-4.27, 5.17, 53.04], [-5.8, 5.09, 52.58], [-3.51, 3.96, 52.31], [-2.09, 3.66, 51.59], [-6.07, 7.27, 51.15], [-7.06, 5.05, 50.24], [-1.26, 5.94, 49.82], [-2.75, 6.27, 49.28], [-5.09, 7.41, 48.69], [-3.6, 7.05, 48.15], [-4.68, 3.89, 47.71], [-3.75, 6.14, 46.82], [-4.54, 4.81, 46.39], [-6.03, 5.17, 45.85], [-3.68, 4.05, 45.25], [-2.2, 3.69, 44.72], [-6.09, 7.25, 44.27], [-7.04, 5.02, 43.39], [-1.26, 5.93, 42.95], [-2.74, 6.29, 42.41], [-5.09, 7.41, 41.82], [-3.6, 7.05, 41.28], [-4.8, 3.94, 40.75], [-3.72, 6.14, 39.96], [-4.48, 4.82, 39.42], [-5.83, 5.31, 38.66], [-3.53, 4.04, 38.4], [-2.11, 3.62, 37.74], [-6.54, 7.67, 37.65], [-7.34, 5.37, 36.46], [-0.2, 5.56, 36.27], [-0.57, 5.35, 34.75], [2.94, 8.49, 53.88], [2.3, 7.4, 53.04], [0.77, 7.33, 52.58], [-8.2, 6.2, 52.31], [-6.79, 5.9, 51.59], [-3.25, 0.56, 51.15], [-0.48, 7.29, 50.24], [-5.95, 8.18, 49.82], [-7.44, 8.51, 49.28], [-2.27, 0.7, 48.69], [-0.79, 0.33, 48.15], [1.89, 6.13, 47.71], [2.82, 8.38, 46.82], [2.03, 7.05, 46.39], [0.54, 7.41, 45.85], [-8.37, 6.29, 45.25], [-6.89, 5.93, 44.72], [-3.27, 0.54, 44.27], [-0.46, 7.26, 43.39], [-5.95, 8.17, 42.95], [-7.43, 8.53, 42.41], [-2.27, 0.7, 41.82], [-0.79, 0.33, 41.28], [1.88, 6.18, 41.02], [2.85, 8.4, 39.95], [2.02, 7.03, 39.65], [0.54, 7.35, 39.14], [-8.36, 6.13, 38.68], [-6.98, 6.11, 37.86], [-3.14, 0.5, 37.58], [-0.18, 7.12, 36.65], [-10.59, 0.23, 37.19], [-0.72, 0.58, 36.65]], "largest_force_eV_per_A": 0.062}, "notes_on_the_results": {"warnings": ["The joined cell has rearranged, moving an atom of O in SiO₂ by 2.5 Å, and another search could end elsewhere.", "Alone, the slab of SiO₂ has rearranged, moving an atom of O by 2.7 Å. Its bare levels are that slab's, and the work is measured against it.", "The joined cell is the search's own, and wasn't started again from the lower bare film, so it may not be the lowest. A lower one would have a higher work, and could have another line-up and dipole.", "The comparison with measurements had each search's own bare slabs and joined cell, so it doesn't test a work that is found this way."], "why_null": "Values of work_of_separation_J_per_m2, valence_offset_eV, conduction_offset_eV, interface_dipole_eV, alignment, shortest_distance_across_A and bonding that aren't known to be sound are left out."}, "run_times": ["structure search with the learned potential PET-MAD and D3 (252 atoms): 857 s on 16 vCPUs (AMD EPYC).", "r²SCAN+rVV10 potentials and edges of a bulk crystal in our DFT code, 2 runs (6 to 20 atoms): 6 to 20 s each on 16 vCPUs (AMD EPYC).", "HSE06 band edges of a bulk crystal in our DFT code (20 atoms): 7 s on 60 vCPUs (AMD EPYC).", "HSE06 band edges of a bulk crystal in our DFT code (6 atoms): 8 s on 16 vCPUs (AMD EPYC).", "r²SCAN+rVV10 relaxation of a slab in our DFT code, 3 runs (120 to 252 atoms): 145 to 1,212 s each on 16 vCPUs (AMD EPYC).", "r²SCAN+rVV10 single point of a slab in our DFT code (252 atoms): 471 s on 60 vCPUs (AMD EPYC).", "r²SCAN+rVV10 single point of a slab in our DFT code, 2 runs (120 to 132 atoms): 48 to 118 s each on 16 vCPUs (AMD EPYC).", "r²SCAN+rVV10 relaxation of the film that starts from the table's slab in our DFT code (132 atoms): 245 s on 16 vCPUs (Intel Xeon).", "r²SCAN+rVV10 single point of the film that starts from the table's slab in our DFT code (132 atoms): 98 s on 16 vCPUs (Intel Xeon).", "HSE06 band edges of Sn₂S₃, at listed points and over the zone, in our DFT code (20 atoms): 19 s on 16 vCPUs (AMD EPYC).", "HSE06 band edges of SiO₂, at listed points and over the zone, in our DFT code (6 atoms): 9 s on 16 vCPUs (AMD EPYC)."]}